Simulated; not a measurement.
{"property": "local vibrational modes of a defect", "host": "bixbyite In₂O₃", "formula": "In2O3", "defect": "C on a site of O paired with C on a site of O", "symbol": "C_O–C_O", "charge": "+2", "space_group_of_the_host": "Ia-3", "series": ["Local modes of C on a site of O paired with another defect, in bixbyite In₂O₃", "Local modes of C_O–C_O in bixbyite In₂O₃, by charge", "Local modes of C_O–C_O(+2) across hosts"], "method": "Every value is calculated by DFT, and not measured, in the plane-wave PAW program VASP 6.6.1, and is in the meta-GGA r²SCAN unless it's under another method's name. The cell has 80 sites, on the lattice of r²SCAN in our DFT code, with one mean-value k-point, a cutoff of 500 eV and the PAW files C_GW_new, In_d and O_GW_new. Its charge has a uniform background, and its forces no correction for that. Each run began with a rough one in PBEsol, from neutral atoms, whose mismatch in charge can set off a BRMIX warning there. The form and spin that it starts from were the lowest at this charge in HSE06, in a search of many sites, shapes and spins in our DFT code, on an earlier build, in which this charge is stable for some Fermi levels. That leaves out states whose carrier spreads into the host's bands. Such a search misses a lower form in about 4% of cases. r²SCAN relaxed that start, and moved each light atom (C#2 and C#1) by ±0.02 Å along three axes. The other force constants began as the perfect supercell's in r²SCAN, with guessed springs for new bonds. Those that a local mode needs were then calculated, by further moves along it, until at least 95% of it lay along calculated moves. That analysis is by our own code. To compare methods, the screened hybrid HSE06 and the GGAs PBEsol and RPBE were each set to relax the defect in that cell, and to move it there along the highest of those modes, up to three (only the highest of a degenerate set), allowing for a small change in their shape. All keep that one lattice. Each method's own would change its values. There is no dispersion term, spin–orbit coupling, temperature or zero-point expansion of the lattice.", "lab_check": "For modes of heavier atoms, r²SCAN passed a check against 45 measured lines in semiconductors, with none in an oxide. It found no mode for one. Its harmonic values of the rest were 2.0% off on average and 9% at worst, and its changes between defects in one host were 8% off, with the right sign in 269 of the 270 that were over 3%. HSE06 was about 2% off, and PBEsol and RPBE 3 to 4% too low. Over both H and heavier atoms, 45 isotope shifts were 4.6% off. Most of the measured lines were read in abstracts, reviews and tables, and no mode in a gap of the host's bands was among them.", "known_error": "In 95 defects in oxides, nitrides and other crystals with wide gaps, a cell of about twice this size changed local modes by 0.5% on average and 2.6% at most, but for one that relaxed otherwise. A 2×2×2 k-mesh changed those of about 120 defects by 0.2% on average and 3% at most. Harder PAW files at 950 eV changed 115 defects' modes by 0.5% on average and 7% at most. Moving every atom changed three defects' by at most 0.2%. A mode near a band's edge can count as local in one cell and not in another, and one can be missed if it's weakly localised, above all in a gap, or if it lies mostly on a displaced neighbour. Under 1,000 cm⁻¹ HSE06's values, which come from its forces, are now and then rough. ", "definitions": "A local mode here lies outside the perfect crystal's phonon bands (over 1% above their top, or in a gap and 2.5% clear of them), and has at least 30% of its kinetic energy on the light atoms and their neighbours. The defect's other atoms may have modes of their own, which are given apart, and only where they were calculated and lie over 2% above the bands. The point group is that of the atoms within about 3 Å of the defect, to 0.05 Å. Modes that it makes degenerate are given as one, at their mean, since the cell's shape and its k-points can split them, and can lower the point group too. Wavenumbers are harmonic unless they're called anharmonic, and are for each element's commonest isotope. Whether a mode shows in infrared absorption or Raman scattering isn't calculated. A light atom's force constants and own wavenumbers are with every other atom held, along its three principal axes, and aren't lines of a spectrum. Its quartiles are those of the wavenumbers among which its kinetic energy along that axis is shared once all atoms move. Inside the host's bands these are rough, since they rest mostly on the perfect crystal's force constants, and are no sharp lines. A small v is a vacancy.", "notes": ["The perfect host's force constants were calculated with the PAW file In_d_GW in place of In_d."], "structure_in_r²SCAN": {"shape": "One C lies 0.94 Å from a 4-fold site of O, with 1 C at 1.26 Å, 3 In at 2.27 to 2.69 Å and 2 O at 2.84 Å. One C lies 0.94 Å from a 4-fold site of O, with 1 C at 1.26 Å, 3 In at 2.27 to 2.69 Å and 2 O at 2.84 Å. Those two atoms are 1.26 Å apart.", "point_group": "C2", "atoms_Å": {"C#1": "0.000 0.000 0.000", "C#2": "-0.521 -1.143 0.000", "In#3": "-0.261 -0.571 -2.183", "In#4": "-0.311 2.022 1.132", "In#5": "-0.210 -3.165 1.132"}, "largest_force_left_eV/Å": 0.004}, "electrons_in_r²SCAN": {"net_spin_μB": 0, "least_gap_within_one_spin_at_the_k_point_eV": 2.65, "energies_of_other_net_spins_above_it_unrelaxed_eV": {"2 μB": 2.65}}, "top_of_the_host's_phonon_bands_in_r²SCAN": "628 cm⁻¹, from the force constants of a perfect cell of 160 sites. Those lack the long-range field of the longest longitudinal optical waves, which may lie higher, or in a gap. Without that field a gap among the optical bands can also close, and a mode in it then isn't listed.", "local_modes": [{"r²SCAN_wavenumber_cm⁻¹": 1871, "degeneracy": 1, "lies": "198% above the host's phonon bands", "motion": "It mainly stretches C#1–C#2.", "shares_of_its_kinetic_energy": {"C#1": 0.5, "C#2": 0.5}, "moves_for_a_longest_of_1": {"C#1": "0.40 0.91 0.02", "C#2": "-0.40 -0.91 0.02"}, "changes_of_bonds_with_those_moves": {"C#1–C#2": 2.0, "C#2–In#3": 0.29, "C#2–In#5": -0.75, "C#1–In#3": 0.29, "C#1–In#4": -0.75}, "direction_of_C#2's_move": "21° from a ⟨110⟩ direction", "isotopes_in_r²SCAN": [{"change": "¹³C in place of ¹²C at C#2 and C#1", "wavenumber_cm⁻¹": 1797, "shift_cm⁻¹": -73.6}], "by_method_cm⁻¹": {"r²SCAN": 1871, "HSE06": 1939, "PBEsol": 1819, "RPBE": 1809}, "methods'_range_as_%_of_their_mean": 7.0}], "light_atoms_in_r²SCAN": [{"atom": "C#2", "neighbours_Å": {"C#1": 1.256, "In#3": 2.271, "In#5": 2.338}, "principal_axes": [{"axis": "-0.40 -0.92 0.03", "force_constant_eV/Å²": 78.8, "own_wavenumber_cm⁻¹": 1337, "quartiles_cm⁻¹": [260, 620, 1870]}, {"axis": "0.02 0.03 1.00", "force_constant_eV/Å²": 8.98, "own_wavenumber_cm⁻¹": 451, "quartiles_cm⁻¹": [430, 470, 490]}, {"axis": "-0.92 0.40 0.01", "force_constant_eV/Å²": 2.09, "own_wavenumber_cm⁻¹": 217, "quartiles_cm⁻¹": [140, 180, 230]}]}, {"atom": "C#1", "neighbours_Å": {"C#2": 1.256, "In#3": 2.271, "In#4": 2.338}, "principal_axes": [{"axis": "-0.40 -0.92 -0.03", "force_constant_eV/Å²": 78.8, "own_wavenumber_cm⁻¹": 1337, "quartiles_cm⁻¹": [260, 610, 1870]}, {"axis": "-0.02 -0.03 1.00", "force_constant_eV/Å²": 8.98, "own_wavenumber_cm⁻¹": 451, "quartiles_cm⁻¹": [430, 470, 490]}, {"axis": "-0.92 0.40 -0.01", "force_constant_eV/Å²": 2.08, "own_wavenumber_cm⁻¹": 217, "quartiles_cm⁻¹": [140, 180, 230]}]}], "bonds_by_method_Å": {"C#1–C#2": {"r²SCAN": 1.256, "HSE06": 1.25, "PBEsol": 1.267, "RPBE": 1.268}}, "host_crystal": {"primitive_cell_Å": ["5.0785 5.0785 5.0785", "5.0785 -5.0785 -5.0785", "-5.0785 5.0785 -5.0785"], "supercell_matrices": {"80 sites": [[1, 0, 1], [0, 1, 1], [-1, -1, 0]]}}, "run_times": ["r²SCAN relaxation, force constants and local modes, in VASP, in the small cell (80 atoms): 3,976 s on 16 vCPUs (Intel Xeon).", "HSE06 relaxation and displacements, in VASP, in the small cell (80 atoms): 2,683 s on 32 vCPUs (Intel Xeon).", "PBEsol relaxation and displacements, in VASP, in the small cell (80 atoms): 280 s on 16 vCPUs (AMD EPYC).", "RPBE relaxation and displacements, in VASP, in the small cell (80 atoms): 668 s on 16 vCPUs (AMD EPYC).", "r²SCAN single point at another spin, in VASP, in the small cell (80 atoms): 220 s on 16 vCPUs (AMD EPYC)."]}